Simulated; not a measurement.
{"formula": "PdV2S5", "space_group": "C2/m", "property": "magnetic ground state among collinear orders", "method": {"name": "r²SCAN", "program": "dft", "known_error": "On metals of V to Ni other than oxides and halides in our tests, it told rightly whether a magnet has a net moment or is an antiferromagnet in 82 of 96, made strong magnets' net moments 14% too large on average, and gave moments to 13 of 22 that have no magnetic order. Its competing phases and elements may have used any of our builds. Put on one zero, their energies agreed within 0.13 meV per atom in nine of ten, but about one magnetic run in fifty ended in another state."}, "notes": ["The moments are spins alone, and a site's is that within a sphere whose radius is about 0.4 of its atom's shortest bond.", "A label such as Pd1 counts that element's sites, in the structure's order.", "Plain r²SCAN's moments in the antiferromagnetic metals that we tested were about right where the measured ones are large, but 1 to 2 μB too high where those are about 2 μB or less. Plain r²SCAN also gives moments, small or large, to many metals that have no magnetic order.", "Without a U, r²SCAN can turn an insulating sulfide or selenide with moments into a metal, as r²SCAN did GaV₄S₈ in our tests, though most such metals had no gap in HSE06 either."], "caution": "Some of these results are doubtful; see the notes after them.", "values": {"magnetic_order": "antiferromagnetic", "kind_of_order_is_decided_in_this_method": false, "net_moment_μB_per_formula_unit": 0.0, "site_moments_μB": {"Pd1": [0.05, -0.05], "V1": [0.18, -0.18], "V2": [0.51, -0.51], "S1": [0.04, -0.04], "S2": [0.04, -0.04]}, "list_of_orders": [{"order": "the ground state's order (spins opposed in none of the V1–V1 pairs at 3.14 Å, all of the V1–V2 pairs at 3.23 Å, none of the V2–V2 pairs at 5.37 Å, all of the V1–V1 pairs at 5.98 Å and none of the V2–V2 pairs at 6.34 Å)", "energy_meV_per_magnetic_atom": -4.9}, {"order": "spins opposed in none of the V2–V2 pairs at 5.37 Å and all at 6.34 Å (0.5 μB on only half of the V)", "energy_meV_per_magnetic_atom": -2.1}, {"order": "spins opposed in none of the V1–V1 pairs at 3.14 Å, all of the V1–V2 pairs at 3.23 Å, all of the V2–V2 pairs at 5.37 Å, all of the V1–V1 pairs at 5.98 Å and none of the V2–V2 pairs at 6.34 Å", "energy_meV_per_magnetic_atom": -1.9}, {"order": "parallel spins (0.5 μB on only half of the V)", "energy_meV_per_magnetic_atom": 0}, {"order": "spins opposed in all of the V1–V1 pairs at 3.14 Å and none at 5.98 Å (0.2 μB on only half of the V)", "energy_meV_per_magnetic_atom": 11.8}]}, "structure": {"cell": {"a": 12.271, "b": 3.138, "c": 15.633, "beta": 110.76}, "sites": [["Pd", "2a", 0, 0, 0], ["Pd", "2c", 0, 0, 0.5], ["V", "4i", 0.1418, 0, 0.3761], ["V", "4i", 0.4334, 0, 0.8166], ["S", "4i", 0.0802, 0, 0.8855], ["S", "4i", 0.1686, 0, 0.1292], ["S", "4i", 0.2636, 0, 0.6862], ["S", "4i", 0.3508, 0, 0.5001], ["S", "4i", 0.5064, 0, 0.6961]], "relaxed_in": "r²SCAN", "starting_structure": "a guess, made by putting other elements into another crystal's structure, and relaxing or resizing it with learned potentials"}, "ground_state": {"method": "r²SCAN", "program": "dft", "energy_above_hull_meV_per_atom": 74}, "notes_on_the_results": {"notes": ["By their coarse meshes of k-points, the list's energies can be several meV off.", "The magnetic order is undecided, since the lowest states are too close to rank with confidence. One of them has a net moment of 0.3 μB per formula unit, and the values are for another. Spins are parallel out to 9.41 Å, and opposed in all of the V2–V2 pairs at 9.44 Å and in none at 9.67 Å. That leaves out the V atoms with smaller moments. The spins form (001) layers 5.4 to 9.3 Å apart, two up and two down.", "This is the lowest state found from 27 collinear starts. The list's distances and energies, per magnetic atom, are from rougher runs with fewer k-points, on the structure relaxed from parallel spins. With the two compared states relaxed and with the full k-points, this state lies 5.0 meV per magnetic atom below parallel spins. The list leaves out further states, from −1.6 up. The atoms that count as magnetic here are half of the V."]}}